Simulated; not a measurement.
{"series": "Wet etching by water, helped by acetic acid, with 3 further water molecules: Si–NHSiH₃, with NH₂ or OH on the centre", "what_changes": "the number of OH groups on the centre", "about": "These values are gathered from the members' own records, and the series may have further members that aren't given here. A pair of members is compared in the methods that have both. The methods disagree on it if two put it in opposite orders, each by more than any stated margin, and it's otherwise too close to tell if one is within that margin. Signs are counted likewise. A percentage is null where the mean size is within the margin. Agreement between methods doesn't show that they're right.", "quantities": [{"quantity": "the free-energy barrier at 25 °C, in kJ/mol, as the largest rise from the separate reactants, their complex or an intermediate", "methods_and_checks": ["Each cluster is a free molecule, whose name gives the bond that breaks after a dash, or as atoms 1 and 2 of its SMILES, and one step's rate isn't a film's etch rate. The functionals' values are def2-TZVPD single points by PySCF 2.15.1, in SMD water unless another continuum is named, on B3LYP-D4's structures, which a learned potential proposed, and with B3LYP-D4's vibrations. Any CCSD(T) is Psi4 1.11's DLPNO, with MP2's correction to the basis limit and ωB97M-V's solvation. The separate reactants are the cluster alone, and the etchant with its waters, each at 1 mol/L but for water, which is pure. Every method's barrier is along the path whose top is the lowest found by ωB97M-V, though it may start from a minimum beside that path, and every method's highest free energy is on that same path, which needn't be the lowest by the other methods. These calculations missed their check against measurements. ωB97M-V's barriers are 13 kJ/mol (17%) off on average for molecules in water, and order 49 of 53 clearly different pairs rightly, but its differences are about as far off as the measured ones are large. Against films' etch rates it's 27 kJ/mol (30%) off for Si, Ge and their compounds, and 44 (54%) too low for metals' oxides. It orders only 24 of 35 clear pairs of films rightly, and wrongly makes nitride faster than silica in dilute HF, and Ge slower than Si in H₂O₂.", "Water's own path also runs in such a bath, so a barrier above water's doesn't mean that this etchant slows the step."]}, {"quantity": "the path's highest free energy above the separate reactants at 25 °C, in kJ/mol", "methods_and_checks": ["Each cluster is a free molecule, whose name gives the bond that breaks after a dash, or as atoms 1 and 2 of its SMILES, and one step's rate isn't a film's etch rate. The functionals' values are def2-TZVPD single points by PySCF 2.15.1, in SMD water unless another continuum is named, on B3LYP-D4's structures, which a learned potential proposed, and with B3LYP-D4's vibrations. Any CCSD(T) is Psi4 1.11's DLPNO, with MP2's correction to the basis limit and ωB97M-V's solvation. The separate reactants are the cluster alone, and the etchant with its waters, each at 1 mol/L but for water, which is pure. Every method's barrier is along the path whose top is the lowest found by ωB97M-V, though it may start from a minimum beside that path, and every method's highest free energy is on that same path, which needn't be the lowest by the other methods. These calculations missed their check against measurements. ωB97M-V's barriers are 13 kJ/mol (17%) off on average for molecules in water, and order 49 of 53 clearly different pairs rightly, but its differences are about as far off as the measured ones are large. Against films' etch rates it's 27 kJ/mol (30%) off for Si, Ge and their compounds, and 44 (54%) too low for metals' oxides. It orders only 24 of 35 clear pairs of films rightly, and wrongly makes nitride faster than silica in dilute HF, and Ge slower than Si in H₂O₂.", "Water's own path also runs in such a bath, so a barrier above water's doesn't mean that this etchant slows the step."], "members": [{"member": "Si(NH₂)₃–NHSiH₃", "ωB97M-V": 31.6, "PBE0-D3(BJ)": 26.6, "r²SCAN-D4": 25.2, "LC-ωPBE-D3(BJ)": 28.2, "ωB97M-V in C-PCM": 48.5}, {"member": "Si(NH₂)₂(OH)–NHSiH₃", "ωB97M-V": 24.4, "PBE0-D3(BJ)": 23.8, "r²SCAN-D4": 18.5, "LC-ωPBE-D3(BJ)": 24.7, "ωB97M-V in C-PCM": 33.4}, {"member": "Si(OH)₃–NHSiH₃", "ωB97M-V": 53.1, "PBE0-D3(BJ)": 51.7, "r²SCAN-D4": 45.0, "LC-ωPBE-D3(BJ)": 56.0, "ωB97M-V in C-PCM": 53.8}], "agreement": {"margin": 4.0, "all methods": {"on_each_member's_sign": {"agree": 3, "disagree": 0}, "on_each_pair's_order": {"agree": 2, "disagree": 0, "too_close_to_tell": 1}}, "PBE0-D3(BJ) against ωB97M-V": {"on_each_member's_sign": {"agree": 3, "disagree": 0}, "on_each_pair's_order": {"agree": 2, "disagree": 0, "too_close_to_tell": 1}, "mean_difference": -2.33, "mean_absolute_difference_as_percent_of_the_mean_size": 6.4, "mean_absolute_difference_in_changes_between_members_as_percent_of_their_mean_size": 15.3}, "r²SCAN-D4 against ωB97M-V": {"on_each_member's_sign": {"agree": 3, "disagree": 0}, "on_each_pair's_order": {"agree": 3, "disagree": 0}, "mean_difference": -6.8, "mean_absolute_difference_as_percent_of_the_mean_size": 18.7, "mean_absolute_difference_in_changes_between_members_as_percent_of_their_mean_size": 7.7}, "LC-ωPBE-D3(BJ) against ωB97M-V": {"on_each_member's_sign": {"agree": 3, "disagree": 0}, "on_each_pair's_order": {"agree": 2, "disagree": 0, "too_close_to_tell": 1}, "mean_difference": -0.0667, "mean_absolute_difference_as_percent_of_the_mean_size": 6.0, "mean_absolute_difference_in_changes_between_members_as_percent_of_their_mean_size": 22.0}, "ωB97M-V in C-PCM against ωB97M-V": {"on_each_member's_sign": {"agree": 3, "disagree": 0}, "on_each_pair's_order": {"agree": 3, "disagree": 0}, "mean_difference": 8.87, "mean_absolute_difference_as_percent_of_the_mean_size": 24.4, "mean_absolute_difference_in_changes_between_members_as_percent_of_their_mean_size": 56.4}}}]}